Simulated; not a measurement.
{"formula": "YRhB4", "space_group": "I4/mmm", "property": "plasma frequency and Fermi velocity", "method": {"name": "r²SCAN", "program": "The DFT code and BoltzTraP2 26.3.1", "known_error": "In our tests on 28 metals, its plasma frequencies missed the measured ones by 13% in the median and were mostly too high, most of all in the magnets Fe and FeSn, at 1.7 and 2.6 times the measured."}, "notes": ["BoltzTraP2 interpolated the bands from 1330 irreducible k-points. The sums over the Fermi surface are at 300 K, without spin–orbit coupling. The plasma frequency is Drude's, unscreened. All electrons are taken to have one mean free path λ, which isn't calculated. Correlations that make electrons heavier are left out."], "structure": {"cell": {"a": 7.831, "c": 8.491}, "sites": [["Y", "4d", 0, 0.5, 0.25], ["Y", "4e", 0, 0, 0.2851], ["Rh", "8i", 0.2393, 0, 0], ["B", "16l", 0.2346, 0.3923, 0], ["B", "16m", 0.2372, 0.2372, 0.1514]], "relaxed_in": "r²SCAN", "starting_structure": "a guess, made by putting other elements into another crystal's structure, and relaxing or resizing it with learned potentials"}, "values": {"plasma_frequency_eV": 2.66, "rms_fermi_velocity_1e5_m_per_s": 4.15, "resistivity_times_mean_free_path_1e-16_ohm_m2": 31.4, "lowest_plasma_frequency_eV": 1.91, "highest_plasma_frequency_eV": 2.97, "resistivity_times_mean_free_path_along_best_axis_1e-16_ohm_m2": 25.9, "resistivity_times_mean_free_path_along_worst_axis_1e-16_ohm_m2": 54.6}, "ground_state": {"method": "r²SCAN", "program": "dft", "energy_above_hull_meV_per_atom": 0, "magnetic_order": "none"}, "notes_on_the_results": {"notes": ["The plasma frequency is 2.97 eV in the ab plane and 1.91 along c, with a root mean square of 2.66. On their own k-mesh, these sums have 0.17 states per eV and atom at the Fermi level.", "The resistivity times λ is 25.9 × 10⁻¹⁶ Ω m² in the ab plane and 54.6 along c, with a harmonic mean of 31.4."]}, "run_times": {"this_property": ["r²SCAN single point with band energies, 10 runs (24 atoms, 192 k-points): from 14 s (bands at 94 k-points) to 60 s (bands at 665 k-points) on 16 vCPUs, summing to 5.9 min.", "BoltzTraP2, band interpolation and Boltzmann transport, 5 runs (24 atoms, 5 bands): from 2 s (40 irreducible k-points) to 10 s (1,330 irreducible k-points) on 4 vCPUs (AMD EPYC), summing to 25 s.", "Together these used 96 vCPU-minutes."]}}